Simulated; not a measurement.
{"formula": "RbSeF5", "space_group": "Pnma", "property": "effective masses", "method": {"name": "r²SCAN without spin–orbit coupling or phonons, as the bare bands' conductivity masses, averaged over each edge's carriers at 300 K", "program": "The DFT code and BoltzTraP2 26.3.1", "known_error": "We have no test on bands as narrow as its holes', whose masses depend strongly on the functional, and whose real carriers often hop as small polarons, while in our tests the electrons' masses of 12 semiconductors were 8% off HSE06's."}, "notes": ["A carrier's mass is the harmonic mean over directions.", "The distance to the next band is the least at one k-point, among the states within 0.1 eV of the edge.", "The remaining notes are on the crystal's structure and ground state.", "The gap of a halide in r²SCAN is typically 25 to 35% too narrow, by our tests."], "structure": {"cell": {"a": 10.01, "b": 6.083, "c": 7.75}, "sites": [["Rb", "4c", 0.1636, 0.25, 0.1379], ["Se", "4c", 0.0845, 0.25, 0.6394], ["F", "4c", 0.2524, 0.25, 0.6985], ["F", "8d", 0.071, 0.0336, 0.809], ["F", "8d", 0.1407, 0.0366, 0.4815]], "relaxed_in": "r²SCAN", "starting_structure": "a guess, made by putting other elements into another crystal's structure, and relaxing or resizing it with learned potentials"}, "values": {"electron_mass_mₑ": 1.3, "electron_masses_by_direction_mₑ": {"along a": 0.95, "along b": 1.3, "along c": 1.9}, "electron_density_of_states_mass_mₑ": 1.3, "effective_density_of_conduction_states_at_300_K_per_cm3": 3.6e+19, "conduction_bottom_at": "Γ", "distance_to_the_next_conduction_band_eV": 0.51, "hole_mass_mₑ": 18, "hole_masses_by_direction_mₑ": {"along b": 14, "along c": 19, "along a": 23}, "hole_density_of_states_mass_mₑ": 17, "effective_density_of_valence_states_at_300_K_per_cm3": 1.7e+21, "valence_top_at": "Γ", "distance_to_the_next_valence_band_eV": 0.0}, "ground_state": {"method": "r²SCAN", "program": "dft", "energy_above_hull_meV_per_atom": 0, "magnetic_order": "none"}, "run_times": {"this_property": ["r²SCAN single point with band energies, 6 runs (28 atoms, 24 k-points): from 25 s (bands at 33 k-points) to 98 s (bands at 320 k-points) on 16 vCPUs (Intel Xeon), summing to 4.9 min.", "r²SCAN single point with band energies (28 atoms, 24 k-points, bands at 1 k-point): 25 s on 4 vCPUs (Intel Xeon).", "BoltzTraP2, band interpolation and Boltzmann transport (28 atoms, 6 bands, 456 irreducible k-points): 12 s on 4 vCPUs (AMD EPYC).", "Together these used 81 vCPU-minutes."]}}